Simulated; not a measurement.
{"title": "Diffusion of Sb through ZrC, as an interstitial", "series": ["Guests in ZrC, between the sites", "Sb in conducting carbides, between the sites"], "method": "Plane-wave PAW DFT in our DFT code, in a neutral periodic cell of the ideal crystal, of fixed size, at 0 K, with no zero-point energy or spin–orbit coupling. The learned potentials PET-MAD-S 1.6 and PET-OMat-S 1.0 proposed starting structures, and give none of the values. r²SCAN relaxed them with quicker settings: a 2×2×2 k-mesh, a smearing of 0.2 eV, coarser grids, larger cores for a host's late metals, and plane waves that fade out around 390 eV. r²SCAN's energies are single points at those structures, on a 5×5×5 mesh (interpolated from a coarser one) with that cutoff at 390 eV and a search for lower electronic and magnetic states, and are extrapolated from a smearing of 0.1 eV to none. PBEsol, RPBE and optB86b-vdW gave single points on the coarse mesh, with spin only where r²SCAN has moments and with those structures stretched to each one's own lattice, and take r²SCAN's correction for the mesh.", "search": "As the barrier was high, each potential led a search of its own. In the one that is kept, the potential found 41 forms and tried 194 paths between them. Over both, r²SCAN made 55 relaxations, screened the saddles that could matter by single points, and made 12 climbing-image elastic bands, from bent starts. No saddle's vibrations were calculated. The search lets the guest push out a host atom that stays near, but adds no other defect to the ideal crystal. This is diffusion through the perfect lattice, while in a real film grain boundaries are often much faster.", "definitions": "The migration barrier is the highest saddle of the lowest path found on which the guest can travel without end, over the defect's lowest form. The highest saddle over the guest's own element is the solution energy plus the barrier. The guest comes from rhombohedral Sb. The host's formation energy takes its carbon from diamond. A relaxation volume is by how much the defect would swell a free crystal, and directions are on the conventional cell's three axes.", "known_errors": "Interstitials' barriers in compounds haven't been checked against measurements. In tests, a final mesh 1.6 times as dense moved 9 barriers by 0.01 eV on average (0.4% of their size, and 0.03 eV at most), and 21 vacancies' formation energies by 0.03 eV on average (1.4% of their size, and 0.13 eV at most). Cells of twice the size moved 14 barriers by 0.09 eV on average (3.0% of their size, and 0.39 eV at most), and 12 vacancies' formation energies by 0.07 eV on average (2.3% of their size, and 0.29 eV at most). VASP in our DFT code's place moved 7 barriers by 0.01 eV on average (0.3% of their size, and 0.02 eV at most), and 4 vacancies' formation energies by 0.01 eV on average (0.3% of their size, and 0.02 eV at most). The search can miss a lower path or form. Of 53 routes that a test searched again, twice as hard and with other potentials, 4 ended with a saddle or a resting form over 0.1 eV lower, and 2 with one that much higher, by up to 23% of the barrier. ", "host": {"name": "ZrC", "structure": "rock salt", "space_group": "Fm-3m (225)", "r²SCAN lattice constants, Å": [4.712, 4.712, 4.712], "r²SCAN bulk modulus, GPa": 230, "supercell": "128 sites, at least 13.33 Å from their images", "formation energy, eV per atom": {"r²SCAN": -1.06, "PBEsol": -0.93, "RPBE": -0.92, "optB86b-vdW": -0.99}, "r²SCAN mean Bader charges, e": {"Zr": 2.0, "C": -2.0}, "r²SCAN chemical potentials, in eV from the pure elements'": {"Zr-rich (where C vacancies cost nothing)": {"Zr": -0.98, "C": -1.14}, "C-rich": {"Zr": -2.13, "C": 0.0}}}, "values": {"migration barrier, eV": {"r²SCAN": 4.59, "PBEsol": 4.47, "RPBE": 4.45, "optB86b-vdW": 4.53}, "solution energy, eV": {"r²SCAN": 8.14, "PBEsol": 8.24, "RPBE": 8.02, "optB86b-vdW": 8.23}, "highest saddle over the guest's own element, eV": {"r²SCAN": 12.72, "PBEsol": 12.7, "RPBE": 12.47, "optB86b-vdW": 12.76}, "directions": "That barrier is for travel in all three dimensions.", "with the guest never resting on a host atom's site": {"lowest such form over the lowest of all, eV": {"r²SCAN": 3.0, "PBEsol": 3.01, "RPBE": 3.02, "optB86b-vdW": 3.13}, "migration barrier from that form, eV": {"r²SCAN": 1.58, "PBEsol": 1.45, "RPBE": 1.44, "optB86b-vdW": 1.4}}, "agreement": "r²SCAN, PBEsol, RPBE and optB86b-vdW put the migration barrier from 4.45 to 4.59 eV, a spread of 3% of r²SCAN's value."}, "rates": {"about": "Each is log₁₀ of a rate in s⁻¹, as ν exp(−E/kT) with that functional's energy. ν is 3.3 THz, the frequency in a sine-shaped well of the limiting hop's r²SCAN height, length and mass. That leaves out the entropy and the number of equivalent hops, which can add two or more decades, and an error of 0.1 eV is 0.75 decades at 400 °C.", "one interstitial's passages over the highest saddle": {"100 °C": {"r²SCAN": -49.4, "PBEsol": -47.8, "RPBE": -47.6, "optB86b-vdW": -48.7}, "400 °C": {"r²SCAN": -21.8, "PBEsol": -20.9, "RPBE": -20.8, "optB86b-vdW": -21.4}, "800 °C": {"r²SCAN": -9.0, "PBEsol": -8.5, "RPBE": -8.4, "optB86b-vdW": -8.8}}}, "the lowest form, in r²SCAN": {"form": "The guest is on a site of C, 0.1 Å from its centre. Empty or shared site: C (3.2 Å from the guest). An atom of C (2.7 Å from the guest) lies off the sites, 1.25 Å from an atom of C. An atom of C (3.6 Å from the guest) lies off the sites, 1.25 Å from an atom of C.", "guest's nearest atoms' distances, Å": {"Zr": [2.61, 2.61, 2.62, 2.62, 2.64, 2.64], "C": [2.75, 3.33, 3.33, 3.34, 3.34]}, "guest's Bader charge, e": -0.96, "guest's Bader volume, Å³": 22.4, "guest's moment, μB": 0.0, "relaxation volume, Å³": 33.1, "atoms around the guest (x y z from it, Å)": "Zr -2.60 0.06 -0.09; Zr 2.60 0.06 -0.09; Zr 0.00 -2.62 -0.19; Zr 0.01 0.42 2.59; Zr 0.00 2.64 -0.08; Zr 0.00 0.03 -2.64; C -0.01 -1.62 2.22; C -2.40 0.09 2.30; C 2.40 0.09 2.30; C 2.38 -2.35 -0.08; C -2.38 -2.35 -0.08; C 0.00 -2.35 -2.46; C -2.39 2.44 -0.09; C 2.39 2.44 -0.09; C 2.38 0.04 -2.46; C -2.38 0.04 -2.46; C 0.00 2.41 -2.45; C 0.00 2.58 2.28"}, "the highest saddle, in r²SCAN": {"on a hop in which": "the guest moves 2.34 Å", "guest's nearest atoms' distances, Å": {"C": [2.01, 2.01], "Zr": [2.39, 2.4]}, "guest's Bader charge, e": 0.6, "guest's Bader volume, Å³": 15.2, "guest's moment, μB": 0.0, "relaxation volume, Å³": 31.5, "atoms around the guest (x y z from it, Å)": "C 0.00 -1.44 1.40; C 0.00 1.40 -1.44; Zr 0.01 1.69 1.69; Zr -0.02 -1.70 -1.70; C -2.29 1.21 1.21; C 2.29 1.21 1.21; C 2.29 -1.24 -1.24; C -2.31 -1.24 -1.24; Zr 2.38 -1.24 1.21; Zr 2.38 1.21 -1.24; Zr -2.38 1.20 -1.24; Zr -2.38 -1.24 1.20"}, "path": {"about": "Energies here are r²SCAN's with the quicker settings, over form A, which is the lowest with the final ones. These hops can be repeated without end, and each round advances the guest by 1.67 Å along [1 0 1] on average.", "forms": {"A": {"energy, eV": 0.0, "form": "The guest is on a site of C, 0.1 Å from its centre. Empty or shared site: C (3.2 Å from the guest). An atom of C (2.7 Å from the guest) lies off the sites, 1.25 Å from an atom of C. An atom of C (3.6 Å from the guest) lies off the sites, 1.25 Å from an atom of C."}, "B": {"energy, eV": 3.1, "form": "The guest lies off the sites, 2.03 Å from the nearest."}}, "hops": [{"from": "B", "to": "B", "in which": "the guest moves 2.34 Å", "top, eV": 4.63}]}, "run_times": ["r²SCAN relaxation of the perfect supercell, in our DFT code (128 atoms): 56 s on 16 vCPUs (AMD EPYC).", "r²SCAN single points at the full cutoff, on the fine mesh with a search for lower electronic states, and on the coarse mesh, in our DFT code (128 atoms): 667 s on 16 vCPUs (AMD EPYC).", "single points in PBEsol, RPBE, optB86b-vdW, in our DFT code (128 atoms): 83 s on 8 vCPUs (AMD EPYC).", "relaxations of a reference crystal or molecule in each functional, in our DFT code, 8 runs (2 to 8 atoms): 4 to 56 s each on 8 vCPUs (AMD EPYC).", "a search for forms and paths with the learned potential PET-OMat-S 1.0, which only proposes structures, 2 runs (129 atoms): 1,890 to 2,674 s each on 8 vCPUs (AMD EPYC, Intel Xeon).", "a stretch of the search for the lowest path, which is many r²SCAN relaxations and elastic bands, in our DFT code, 2 runs (129 atoms): 128 to 356 s each on one H100.", "a search for forms and paths with the learned potential PET-MAD-S 1.6, which only proposes structures (129 atoms): 3,564 s on 8 vCPUs (Intel Xeon).", "r²SCAN single points at the full cutoff, on the fine mesh with a search for lower electronic states, and on the coarse mesh, in our DFT code, 3 runs (129 atoms): 27 to 38 s each on one H100.", "single points in PBEsol, RPBE, optB86b-vdW, in our DFT code (129 atoms): 22 s on one H100."]}